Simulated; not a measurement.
{"property": "energy of slip along a plane", "host": "Pb", "host_structure": "fcc", "slip": "slip by 1/6[1 1 -2] on (1 1 1)", "series": ["The slip by 1/6[1 1 -2] on (1 1 1) in fcc crystals", "Slip in fcc Pb"], "definition": "It's the generalised stacking-fault energy: the excess over the perfect crystal, for each unit of area, as the crystal above a plane slips on that below. Its highest value is the unstable fault energy, and isn't a dislocation's Peierls barrier. On the straight path the atoms and the cell relax only along the normal. No atom relaxes along the vector, and the plane keeps its smallest cell, so a lower route may exist.", "method": "r²SCAN, with plane waves and PAW, in a leaning periodic cell of 8 atoms with no vacuum, and one slip plane in its 23 Å. The learned potential PET-MAD mapped 77 shifts, up to 0.7 Å to either side of the straight path. It found no route over 4% lower, and r²SCAN's top fell by under 2% when it was shaken and freed sideways. The plane waves faded out smoothly about a cutoff of 330 eV, with Gaussian smearing of 0.2 eV, and energies are taken to zero width. It was relaxed on 24×24×4 k-points, and its energy is on 34×34×6. The DFT code's search for lower electronic states ran on each final structure, and included magnetic ones. PBEsol, RPBE and LDA repeated the highest points and the end as single points on r²SCAN's structures, at 300, 300 and 300 eV. The structures were scaled by 0.988 for PBEsol, 1.022 for RPBE and 0.977 for LDA, which brings the pure host to that functional's own volume. There is no spin–orbit coupling, and no vibration or temperature. Neighbours are listed out to 4.31 Å, or to 1.22 times the nearest one's distance if that is more.", "known_errors": "The energy of slip hasn't been checked against measurements. Cells half as long again moved six curves' tops by 0.3% on average. A search on a wider grid, with about four times the points, found no lower unbroken path for any of 20 curves drawn at random.", "geometry_r2SCAN": {"vector_in_the_printed_cells_ang": [1.766, 1.02, 0.0], "its_length_ang": 2.039, "gap_between_the_atomic_planes_ang": 2.884}, "energy_at_the_straight_path's_end_mJ_per_m2": {"r2SCAN": 55.9, "PBEsol": 48.5, "RPBE": 49.0, "LDA": 49.2}, "perfect_crystal_r2SCAN": {"space_group": "Fm-3m (225)", "unstrained_cell_to_which_the_indices_refer": {"a_ang": 4.995, "b_ang": 4.995, "c_ang": 4.995, "alpha": 90.0, "beta": 90.0, "gamma": 90.0}, "bulk_modulus_at_fixed_shape_and_sites_GPa": 44, "atoms": [{"element": "Pb", "neighbours_ang": "12 Pb at 3.532", "bader_charge_e": 0.0}]}, "run_times": ["r²SCAN relaxation of the perfect crystal, in the DFT code (1 atoms): 9 s on 8 vCPUs (AMD EPYC).", "a search of paths of slip on the learned potential PET-MAD (5 atoms): 17 s on 16 vCPUs (AMD EPYC).", "r²SCAN single points of the perfect crystal, in the DFT code (8 atoms): 223 s on 8 vCPUs (AMD EPYC 9755).", "r²SCAN relaxations and single points along a slip, in the DFT code, 2 runs (8 atoms): 382 to 3,197 s each on 16 vCPUs (AMD EPYC 9755).", "r²SCAN relaxations and single points along a slip, in the DFT code, in which at least one calculation stopped for want of memory (8 atoms): 969 s on 16 vCPUs (AMD EPYC 9755).", "PBEsol search for the perfect crystal's volume, in the DFT code (1 atoms): 9 s on 8 vCPUs (Intel Xeon).", "PBEsol single points on r²SCAN's structures, in the DFT code (8 atoms): 184 s on 16 vCPUs (AMD EPYC 9755).", "RPBE search for the perfect crystal's volume, in the DFT code (1 atoms): 13 s on 8 vCPUs (Intel Xeon).", "RPBE single points on r²SCAN's structures, in the DFT code (8 atoms): 247 s on 16 vCPUs (Intel Xeon 6975P-C).", "LDA search for the perfect crystal's volume, in the DFT code (1 atoms): 8 s on 8 vCPUs (Intel Xeon).", "LDA single points on r²SCAN's structures, in the DFT code (8 atoms): 204 s on 16 vCPUs (AMD EPYC 9755)."]}